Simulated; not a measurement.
{"reaction": "Al(CH3CH(CH3)O)(CH3)2 + Si2H6 → AlH(CH3)2 + CH3CH(CH3)OSiH2SiH3", "what": "Exchange of ligands in the gas: CH3CH(CH3)O on Al changes places with H on the Si of Si2H6.", "abbreviations": {"CH3CH(CH3)O": "isopropoxide"}, "about": "One reaction of two uncharged molecules in the gas. The first is a precursor for atomic layer or chemical vapour deposition, a fragment of one or the product of its earlier exchanges, and the other a co-reactant, etchant, by-product or radical that it may meet. Such reactions run where doses overlap, and are only analogues of those on a surface. The reaction was listed by rule, so the same pair may react faster in another way, and its molecules may never have been made. Each is taken as a monomer, though some, such as BH3 and many of Al's, dimerise. Formulas show which atoms are joined, and no multiple bonds.", "method": {"program": "PySCF 2.15.1, in Gaussian basis sets with density fitting. Elements beyond Kr have scalar-relativistic core potentials, and lighter ones no relativity.", "search": "The learned potential OrbMol-v2 searched each molecule's shapes, conformers and spins. It sought the path from random guesses with the bonds half made, and by drawing the free molecules together, and followed each saddle down on both sides. Isomers of one complex are taken to interconvert freely.", "structures": "The lowest few forms of each molecule and the lowest path's saddles were relaxed in ωB97X-D3(BJ), in def2-TZVP with def2-SVP on C and H. So were that path's intermediates, and the reactants' complex and the deepest one where the potential binds them by over 34 kJ/mol, in one whole spin. That functional also gave the harmonic vibrations (by finite differences), the dipoles, the Mayer bond orders and the Hirshfeld charges, whose free atoms are spherical, spin-restricted Hartree–Fock ones.", "energies": "Single points on those structures in def2-TZVPD, with no counterpoise correction. ωB97M-V is the main method, and each molecule has the spin that is lowest in it. Open shells are unrestricted, and so is a singlet saddle, pair's complex or molecule with a partly filled d shell, where ωB97X-D3(BJ) finds that lower. Those states were tested for stability only in that functional, from which the others start. The d⁰ molecules of Cr, Ru and Os were tested too, unless a doubt says otherwise, but are taken as open shells only where all four functionals prefer that by 8 kJ/mol or more, since exact exchange favours it. Other singlet molecules are restricted and untested. r²SCAN has no exact exchange, and usually puts barriers too low. Spin–orbit coupling is left out, but for the levels of free O, OH and halogen atoms, which are from separate first-order PBE0 runs in our DFT code.", "CCSD(T)": "On restricted Hartree–Fock orbitals with a frozen core, in def2-TZVPP, plus MP2's change on going to def2-QZVPP. It isn't extrapolated to a complete basis. Transition metals' outer s and p shells, and the d shells of Ga to Br and In to I, are correlated in these valence bases with no counterpoise correction, which overbinds their saddles and complexes (by up to 26 kJ/mol, or 39%, in a few tests in MP2).", "thermal_terms": "Ideal gases at 1 bar, of rigid rotors with unscaled harmonic vibrations, each in one conformer. The entropy of modes under about 100 cm⁻¹ is damped by Grimme's formula. All the methods share these terms.", "rates": "Transition-state theory from the free reactants over each saddle, with Eckart's tunnelling. That is in series with their meeting, as hard spheres 5 Å across, and with the products' parting, by detailed balance with such a meeting (or for a single product, with its falling apart at kT/h). They're forward rates, in the limit of high pressure, with any complex in a steady state. An error of 10 kJ/mol changes one eightfold at 300 °C. The shared entropies' error can be tenfold too, and isn't in the spread."}, "known_errors": ["Against measurements on small molecules, ωB97M-V missed three of our five marks. Its reaction enthalpies are off by 7 kJ/mol on average (8%) in 27 cases with no transition metal, which passed, and by 20 (24%) in 14 with one, which missed. Its 16 rates of abstraction are off threefold on average, which passed. Its 12 other rates are off twentyfold, and their changes between like cases by 106%, which missed. The worst are its only two of transition metals: Ti(NMe2)4 with NH3 is ten million times too slow, for no known reason, and Fe(CO)4 with H2, which changes spin, 20,000 times too fast. Its 20 activation energies are off by 7 kJ/mol (42%), which missed. In that order CCSD(T), which lacks that Ti case, is off by 6%, 16%, elevenfold, eightfold and 21%. Four more cases have no calculated rate. Nearly all the rates are of silanes and germanes, and none is of Mo, W, Ru, Rh or Ir, nor of an exchange between centres, a silylation, an addition to an oxo or a transfer of O.", "In 47 random cases with a rate, most of them small, a separate search from other random starts gave one over ten times higher in 1 (2%), by 300,000 times, and over ten times lower in 2.", "DFT refines only the potential's lowest saddle for a stage, unless that fails. "], "molecules": {"Al(CH3CH(CH3)O)(CH3)2": {"spin": "singlet", "reacting_bonds": ["Al–O 1.70 Å, order 1.14"], "charges_e": ["Al +0.61"], "dipole_D": 0.99, "symmetry_number": 1}, "Si2H6": {"spin": "singlet", "reacting_bonds": ["Si–H 1.49 Å, order 0.95"], "charges_e": ["Si +0.20"], "dipole_D": 0.0, "symmetry_number": 6}, "AlH(CH3)2": {"spin": "singlet", "reacting_bonds": ["Al–H 1.59 Å, order 0.94"], "charges_e": ["Al +0.55"], "dipole_D": 0.75, "symmetry_number": 2}, "CH3CH(CH3)OSiH2SiH3": {"spin": "singlet", "reacting_bonds": ["Si–O 1.65 Å, order 1.14"], "charges_e": ["Si +0.29"], "dipole_D": 1.29, "symmetry_number": 1}}, "reaction_enthalpy_at_298_K_kJ_mol": {"ωB97M-V": 61.8, "PW6B95-D3(BJ)": 62.2, "PBE0-D3(BJ)": 62.4, "r²SCAN-D4": 65.9, "CCSD(T)": 64.1, "range": "4.1 kJ/mol, 6% of their mean size", "signs": "agree"}, "of_which_zero_point_kJ_mol": -1.5, "reaction_entropy_at_298_K_J_mol_K": 2.8, "ωB97M-V_reaction_free_energy_at_1_bar_kJ_mol": {"100 °C": 60.7, "200 °C": 60.3, "300 °C": 59.8, "400 °C": 59.3}, "paths": [{"whole_spin": "singlet", "tries": 176, "path": "The lowest found. A lower one may exist.", "stages": [{"saddle_between": "the reactants' complex and the products' complex, by descents on the potential, whose saddle is like this one", "imaginary_mode_cm-1": "128i", "enthalpy_over_the_free_reactants_at_298_K_kJ_mol": {"ωB97M-V": 1.7, "PW6B95-D3(BJ)": -5.8, "PBE0-D3(BJ)": -6.0, "r²SCAN-D4": -1.8, "range": "7.7 kJ/mol, of values near zero", "signs": "too near zero to tell"}, "of_which_zero_point_kJ_mol": 8.3, "entropy_at_298_K_J_mol_K": -193.7, "parting": ["Al–O 1.80 Å, order 0.67", "Si–H 1.63 Å, order 0.59"], "forming": ["Al–H 1.77 Å, order 0.37", "Si–O 1.91 Å, order 0.53"], "other_bonds_between_the_two": ["Al–Si 2.78 Å, order 0.17"], "charge_on_the_first_reactants_atoms_e": 0.09, "structure_Å": "Al 0.00 0.00 0.00; C -0.99 -0.19 1.67; H -1.55 0.74 1.89; H -1.72 -1.01 1.63; H -0.32 -0.37 2.53; C 1.50 1.22 -0.24; H 1.20 2.26 -0.06; H 2.33 0.99 0.46; H 1.92 1.18 -1.26; C -3.36 0.22 -1.65; H -4.13 0.74 -2.23; H -3.41 0.57 -0.60; H -3.58 -0.86 -1.65; C -1.97 0.48 -2.22; H -1.93 0.09 -3.26; C -1.59 1.95 -2.22; H -2.29 2.54 -2.83; H -1.61 2.35 -1.19; H -0.57 2.09 -2.62; O -1.00 -0.26 -1.48; Si 1.29 -0.99 -3.59; H 0.88 0.38 -4.01; H 1.35 -1.85 -4.80; H 2.66 -0.90 -3.01; Si -0.18 -1.89 -2.02; H 0.47 -1.61 -0.55; H 0.39 -3.28 -1.84; H -1.51 -2.29 -2.58"}], "lowest_complexes_found": [{"what": "the products' complex", "enthalpy_over_the_free_reactants_at_298_K_kJ_mol": {"ωB97M-V": -33.1, "PW6B95-D3(BJ)": -35.9, "PBE0-D3(BJ)": -32.6, "r²SCAN-D4": -28.0, "range": "7.9 kJ/mol, 24% of their mean size", "signs": "agree"}, "entropy_at_298_K_J_mol_K": -198.3, "parting": ["Al–O 1.95 Å, order 0.45", "Si–H 2.43 Å, order 0.11"], "forming": ["Al–H 1.63 Å, order 0.77", "Si–O 1.71 Å, order 0.85"], "charge_on_the_first_reactants_atoms_e": 0.01}]}], "rates": {"°C": [100, 200, 300, 400], "log10_rate_constant_cm3_per_molecule_and_s": {"ωB97M-V": [-18.0, -16.7, -16.4, -16.3], "PW6B95-D3(BJ)": [-18.0, -16.3, -15.8, -15.7], "PBE0-D3(BJ)": [-18.0, -16.3, -15.8, -15.7], "r²SCAN-D4": [-18.5, -16.7, -16.1, -16.0], "range": [0.5, 0.4, 0.6, 0.6]}, "ωB97M-V_log10_chance_per_collision": [-8.5, -7.3, -7.0, -6.9], "ωB97M-V_limited_at_300_°C_by": "a saddle", "ωB97M-V_tunnelling_factor_at_the_highest_saddle": [1.0, 1.0, 1.0, 1.0]}, "doubts": ["Some of these results are doubtful; see the notes after them."], "notes_on_the_results": {"doubts": ["Its highest saddle lies below the free reactants in electronic energy, where transition-state theory overstates the rate. No barrier was sought on the way into the complex before it."]}, "run_times": ["search over shapes, conformers and spins, with the learned potential OrbMol-v2, 4 runs (8 to 20 atoms): 15 to 70 s each on 4 vCPUs (AMD EPYC, Intel Xeon).", "ωB97X-D3(BJ) relaxations and vibrations, and single points in four functionals, in PySCF, 2 runs (18 to 20 atoms): 673 to 726 s each on 8 vCPUs (AMD EPYC).", "ωB97X-D3(BJ) relaxations and vibrations, and single points in four functionals, in PySCF, 2 runs (8 to 10 atoms): 60 to 106 s each on 4 vCPUs (AMD EPYC).", "search for a reaction's path, with the learned potential OrbMol-v2, 2 runs (28 atoms): 1,657 to 1,824 s each on 16 vCPUs (AMD EPYC).", "ωB97X-D3(BJ) saddle search and vibrations, and single points in four functionals, in PySCF (28 atoms): 3,292 s on 16 vCPUs (AMD EPYC).", "ωB97X-D3(BJ) relaxation of a complex, its vibrations, and single points in four functionals, in PySCF (28 atoms): 1,559 s on 16 vCPUs (Intel Xeon).", "CCSD(T) in a triple-zeta basis, and MP2 in that and a quadruple-zeta one, in PySCF, 2 runs (18 to 20 atoms): 2,042 to 2,099 s each on 16 vCPUs (AMD EPYC, Intel Xeon).", "CCSD(T) in a triple-zeta basis, and MP2 in that and a quadruple-zeta one, in PySCF, 2 runs (8 to 10 atoms): 59 to 158 s each on 4 vCPUs (AMD EPYC)."]}